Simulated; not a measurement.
{"property": "segregation of a dopant, solute or vacancy to a planar fault", "host": "ZnO", "host_structure": "wurtzite", "fault": "I2 stacking fault on (0 0 0 1)", "guest": "Sb on a site of O, at a charge of −1", "series": ["Guests on sites of O at the I2 stacking fault on (0 0 0 1) in wurtzite ZnO"], "definition": "A segregation energy is that of the cell with the guest at a site, less that with it at the reference, 12.7 Å from the fault's middle. A negative one means that the fault binds the guest. The cell has a uniform background of opposite charge, and no free carriers. The record is for this charge alone, which needn't be the stable one. The fault is polar: in r²SCAN an electron's potential energy steps by −0.168 eV across it, as the height rises towards the cation face. So a negative guest lies 0.168 eV higher anywhere below the fault, until free carriers screen the step. Its energies are shifted to count from the crystal on the other side, with the repeated cell's own field taken out. Every method takes r²SCAN's step, so they agree more than they otherwise would.", "method": "r²SCAN, with plane waves and PAW, in a fixed periodic cell of 240 sites, in which the faults lie 26 Å apart and the guest 11.2 Å from its images. The learned potential PET-MAD, which knows no charge, relaxed 24 starts, with the guest or its neighbours pushed off each site. r²SCAN relaxed every atom, from each ideal site and from a form off it, shaken and without symmetry. The plane waves faded out smoothly about a cutoff of 540 eV, with Gaussian smearing of 0.01 eV, and energies are taken to zero width. The k-mesh was 2×2×1, shifted off Γ. The DFT code's search for lower electronic states ran on each final structure, and included magnetic ones. HSE06 and PBEsol repeated the main sites as single points on r²SCAN's structures, at 510 and 510 eV. The structures were scaled by 0.999 for PBEsol, which brings the pure host to that functional's own volume. There is no spin–orbit coupling, and no vibration or temperature. Neighbours are listed out to 2.40 Å, or to 1.22 times the nearest one's distance if that is more.", "known_errors": "No segregation energy has been checked against a measurement. Wider or longer cells moved ten guests' energies by 0.003 eV (3%) on average, and at most by 0.019. A search with about three times the starts, and harder shakes, changed one of 32 cases drawn at random by over 0.01 eV: an interstitial H, by 0.08. None of those guests had a lone pair.", "segregation_energy_on_the_site_nearest_the_fault's_middle_eV": {"r2SCAN": -0.124, "HSE06": -0.146, "PBEsol": -0.094}, "agreement": "The methods agree on the sign. They span 0.052, or 43% of their mean size.", "sites": [{"height_ang": -0.32, "segregation_energy_eV": {"r2SCAN": -0.124, "HSE06": -0.146, "PBEsol": -0.094}, "r2SCAN": {"without_the_guest": {"stacking": "cubic", "neighbours_ang": "3 Zn at 1.972, 1 Zn at 1.982", "bader_charge_e": -1.28}, "neighbours_ang": "3 Zn at 2.430, 1 Zn at 2.451", "move_off_the_site_ang": 0.01, "bader_charge_e": -0.62, "gap_on_a_mesh_that_misses_the_band_edges_eV": 0.52}}, {"height_ang": 2.3, "segregation_energy_eV": {"r2SCAN": -0.031, "HSE06": -0.055, "PBEsol": -0.011}, "r2SCAN": {"without_the_guest": {"stacking": "cubic", "neighbours_ang": "3 Zn at 1.972, 1 Zn at 1.982", "bader_charge_e": -1.29}, "neighbours_ang": "3 Zn at 2.431, 1 Zn at 2.438", "move_off_the_site_ang": 0.02, "bader_charge_e": -0.65, "gap_on_a_mesh_that_misses_the_band_edges_eV": 0.54}}, {"height_ang": -2.93, "segregation_energy_eV": {"r2SCAN": -0.005}, "r2SCAN": {"without_the_guest": {"stacking": "hexagonal", "neighbours_ang": "3 Zn at 1.972, 1 Zn at 1.977", "bader_charge_e": -1.29}, "neighbours_ang": "3 Zn at 2.432, 1 Zn at 2.452", "move_off_the_site_ang": 0.01, "bader_charge_e": -0.63, "gap_on_a_mesh_that_misses_the_band_edges_eV": 0.45}}, {"height_ang": 4.91, "segregation_energy_eV": {"r2SCAN": 0.009}, "r2SCAN": {"without_the_guest": {"stacking": "hexagonal", "neighbours_ang": "3 Zn at 1.971, 1 Zn at 1.977", "bader_charge_e": -1.29}, "neighbours_ang": "3 Zn at 2.433, 1 Zn at 2.439", "move_off_the_site_ang": 0.03, "bader_charge_e": -0.66, "gap_on_a_mesh_that_misses_the_band_edges_eV": 0.55}}, {"height_ang": -10.75, "segregation_energy_eV": {"r2SCAN": 0.168}, "r2SCAN": {"without_the_guest": {"stacking": "hexagonal", "neighbours_ang": "3 Zn at 1.971, 1 Zn at 1.977", "bader_charge_e": -1.29}, "neighbours_ang": "3 Zn at 2.434, 1 Zn at 2.447", "move_off_the_site_ang": 0.06, "bader_charge_e": -0.66, "gap_on_a_mesh_that_misses_the_band_edges_eV": 0.39}}, {"height_ang": 12.73, "role": "the reference", "stands_at_eV": 0.0, "r2SCAN": {"without_the_guest": {"stacking": "hexagonal", "neighbours_ang": "3 Zn at 1.971, 1 Zn at 1.977", "bader_charge_e": -1.29}, "neighbours_ang": "3 Zn at 2.434, 1 Zn at 2.447", "move_off_the_site_ang": 0.06, "bader_charge_e": -0.66, "gap_on_a_mesh_that_misses_the_band_edges_eV": 0.42}}], "clean_fault_r2SCAN": {"energy_mJ_per_m2": 68.4, "expansion_along_the_normal_ang": 0.025, "volume_for_each_site_ang3": 11.82}, "perfect_crystal_r2SCAN": {"space_group": "P6_3mc (186)", "unstrained_cell_to_which_the_indices_refer": {"a_ang": 3.236, "b_ang": 3.236, "c_ang": 5.212, "alpha": 90.0, "beta": 90.0, "gamma": 120.0}, "bulk_modulus_at_fixed_shape_and_sites_GPa": 150, "unstrained_gap_eV": 1.26}, "structures_r2SCAN": {"about": "The atoms are those nearest the guest, in Å from it, with z along the fault's normal.", "cell_ang": [[9.707, -5.604, 0.0], [0.0, 11.208, 0.0], [-1.618, -0.934, 26.083]], "at_a_height_of_-0.32_ang": ["Sb 0.000 0.000 0.000", "Zn 1.984 1.146 0.806", "Zn -0.003 -2.292 0.807", "Zn -1.987 1.143 0.807", "Zn -0.001 0.000 -2.451", "O 1.709 -0.987 -2.779", "O 0.000 1.974 -2.779", "O -1.710 -0.987 -2.779", "O 1.680 -2.973 0.012", "O -1.735 2.941 0.012", "O 3.418 0.031 0.012", "O 1.736 2.945 0.012", "O -1.684 -2.977 0.011", "O -3.420 0.030 0.012", "O 1.732 1.000 2.800", "O -0.001 -2.001 2.800", "O -1.734 1.000 2.800"], "at_the_reference": ["Sb 0.000 0.000 0.000", "Zn 1.967 1.136 0.873", "Zn -1.969 1.133 0.874", "Zn -0.003 -2.272 0.874", "Zn -0.001 0.000 -2.447", "Zn 0.000 0.000 3.160", "O 1.711 0.988 -2.750", "O -0.001 -1.976 -2.750", "O -1.712 0.987 -2.750", "O 1.672 -2.970 0.077", "O -1.736 2.933 0.077", "O 1.736 2.937 0.077", "O 3.411 0.035 0.077", "O -1.676 -2.973 0.076", "O -3.413 0.035 0.076", "O -1.714 0.989 2.846", "O -0.001 -1.979 2.846", "O 1.713 0.989 2.847"]}, "run_times": ["r²SCAN relaxation of the perfect crystal, in the DFT code (4 atoms): 13 s on 8 vCPUs (AMD EPYC).", "r²SCAN relaxation of a fault, with single points of it and of the perfect crystal, in the DFT code, 2 runs (20 to 36 atoms): 61 to 100 s each on 16 vCPUs (AMD EPYC).", "a search of a guest's sites and forms on the learned potential PET-MAD (240 atoms): 424 s on 16 vCPUs (AMD EPYC).", "r²SCAN runs of the wide cell without a guest, in the DFT code, 2 runs (240 atoms): 36 to 207 s each on 16 vCPUs (AMD EPYC, Intel Xeon).", "r²SCAN relaxation and single point of a guest at one site, in the DFT code, 12 runs (240 atoms): 662 to 2,023 s each on 16 vCPUs (AMD EPYC, Intel Xeon).", "HSE06 single points on r²SCAN's structures, in the DFT code (240 atoms): 2,735 s on 32 vCPUs (AMD EPYC).", "PBEsol search for the perfect crystal's volume, in the DFT code (4 atoms): 4 s on 8 vCPUs (AMD EPYC).", "PBEsol single points on r²SCAN's structures, in the DFT code, 3 runs (240 atoms): 354 to 847 s each on 16 vCPUs (Intel Xeon)."]}